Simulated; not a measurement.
{"subject": "Diffusion of Mg along the coincidence interface of Ru(0001) with Ti-terminated TiN(111)", "series": ["Solutes and the host's own atoms diffusing along the coincidence interface of Ru(0001) with Ti-terminated TiN(111), in which the moving element changes", "Diffusion of Mg along interfaces of Ru (hcp), in which the liner or cap changes"], "method": "Plane-wave PAW r²SCAN, at a cutoff of 510 eV, with no spin–orbit coupling, zero-point energy, tunnelling or entropy. The periodic cell has 187 sites and one defect, 10.8 Å from its images. Its size is fixed, as are the atoms at its second interface, 12.9 Å away through the Ru and 9.5 Å on the other side. The perfect crystal's cell has 96 sites, and meshes that are about as dense. A learned potential proposed the defect's forms and the hops between them, some of several atoms at once, from 4.5 Å into the Ru, where heights are negative, to 1.0 Å beyond the interface. The guest wasn't tried on the sites of the TiN or inside that, where it may lie lower. An optimiser of ours then relaxed on r²SCAN's forces the forms that might be lowest, and the forms and saddles of the lowest routes, aiming at 0.03 eV/Å, on 4 k-points and with a Gaussian smearing of 0.25 eV. Those runs had no spin. It passed by those of the host's hops that the potential, corrected by the case's DFT results, put about 0.3 eV or more under their route's top. Hops in which atoms pass from site to site in a ring round the cell were left out. Each relaxed hop was traced from end to end, in steps that move no atom by more than about 1 Å, so a short one may have no points but its ends and its top. No frequencies were calculated. Each energy is a single point on 25 k-points, with a search for lower electronic states, extrapolated from a smearing of 0.15 eV. There the program solves a few k-points and interpolates to the rest, and the search's trials take a coarser mesh. The other methods are such single points on r²SCAN's deciding structures, on 25 k-points, scaled to their own volume of Ru: PBEsol (480 eV, lengths × 0.9954) and RPBE (480 eV, lengths × 1.0116). Lengths, charges and moments are r²SCAN's. A route is a chain of hops that carries Mg on without end, at least partly along the named direction, and its migration barrier is its highest point over that defect's lowest form. A guest and its vacancy or extra atom travel together, within about half the cell's width, so routes on which they part are left out. Each activation energy counts from the lowest state in its own cell, so where the interface binds the mover it can have a higher one than the crystal and still carry more. An activation energy adds the cost of forming that defect from the lowest state of Mg in the same cell, with the host's atoms taken from or given to the perfect crystal.", "known_errors": "In random cases without a gap, a second search, twice as hard and on another potential, changed the easiest direction's value by 0.03 eV on average (2% of the mean value), and by over 0.1 eV in 4 of 32, and the other direction's by 0.02 eV on average (1% of the mean value), and by over 0.1 eV in 3 of 32. In tests, mostly of metals' grain boundaries, a new search in a cell of about twice the area changed the easiest direction's value by 0.15 eV on average (8% of the mean value), and by over 0.1 eV in 7 of 12, and the other direction's by 0.13 eV on average (6% of the mean value), and by over 0.1 eV in 3 of 11. One ordered boundary or interface at 0 K isn't a real one, which is more disordered and has many routes.", "lab_check": "This sort missed its lab check, of activation energies along wires' interfaces. Differences between liners or caps were off by 0.39 eV, or 128% of their measured size. Real liners and caps are often amorphous, and ours are crystals.", "clean_interface": {"method": "r²SCAN", "surface_cells_of_wire_and_partner": [16, 13], "angle_between_their_shortest_lattice_vectors_deg": 13.9, "wire_strain_percent": 0, "partner_principal_strains_percent": [0.3, 0.3], "wire_thickness_A": 12.9, "partner_thickness_A": 9.5, "wire_atoms_in_a_full_layer": 16, "wire_atoms_added_at_the_interface": 0, "wires_outer_layers": [{"atoms": 16, "spacing_from_the_partners_first_layer_A": 2.24}], "pairs_across_the_interface": {"Ru-N": {"shortest_A": 3.45}, "Ru-Ti": {"shortest_A": 2.41, "within_3.67_A": {"pairs_per_nm2": 53.3, "mean_A": 2.99}}}, "work_of_separation_J_m2": 5.19, "work_of_parting_one_layer_within_the_wire_J_m2": 4.95, "found_by": "learned potentials' searches over translations and the number of the wire's atoms, with the lowest forms relaxed in r²SCAN. The orientation and termination were chosen, and the interface was kept sharp."}, "in_the_perfect_crystal": [{"defect": "Mg on a site", "searched": {"PET-MAD": {"starts": 5, "forms": 1}, "r²SCAN": {"forms": 1}}, "forms": [{"form": "A", "Mg": {"neighbours_A": {"Ru": [2.69, 2.69, 2.69, 2.69, 2.69, 2.69, 2.74, 2.74, 2.74, 2.74, 2.74, 2.74]}, "next_atom_beyond_those_A": 3.77, "Voronoi_volume_A3": 14.1, "from_the_nearest_Ru_site_A": 0.0, "Bader_charge_e": 1.6}, "over_the_lowest_form_eV": {"r²SCAN": 0.0}}], "lowest_form_over_the_lowest_state_of_Mg_here_eV": {"r²SCAN": 0.0, "PBEsol": 0.0, "RPBE": 0.0}}, {"defect": "Mg in place of Ru, with one Ru vacancy", "searched": {"PET-MAD": {"starts": 40, "forms": 9, "paths": 32}, "r²SCAN": {"forms": 5, "paths": 3, "further_tops_looked_at": 1}}, "forms": [{"form": "A", "Mg": {"neighbours_A": {"Ru": [2.64, 2.65, 2.68, 2.68, 2.73, 2.73, 2.73, 2.78, 2.79, 2.8, 2.81]}, "next_atom_beyond_those_A": 3.66, "Voronoi_volume_A3": 15.7, "from_the_nearest_Ru_site_A": 0.15, "Bader_charge_e": 1.59}, "emptiest_Ru_site_before_it_was_emptied": {"neighbours_A": {"Ru": [2.64, 2.64, 2.64, 2.64, 2.64, 2.64, 2.7, 2.7, 2.7, 2.7, 2.7, 2.7]}, "next_atom_beyond_those_A": 3.78, "Voronoi_volume_A3": 13.5}, "nearest_atom_to_that_site_now_A": 2.5, "Mg_to_that_A": 2.5, "over_the_lowest_form_eV": {"r²SCAN": 0.0}}, {"form": "B", "Mg": {"neighbours_A": {"Ru": [2.66, 2.66, 2.68, 2.68, 2.69, 2.72, 2.74, 2.74, 2.78, 2.79, 2.87]}, "next_atom_beyond_those_A": 3.66, "Voronoi_volume_A3": 15.6, "from_the_nearest_Ru_site_A": 0.12, "Bader_charge_e": 1.58}, "emptiest_Ru_site_before_it_was_emptied": {"neighbours_A": {"Ru": [2.64, 2.64, 2.64, 2.64, 2.64, 2.64, 2.7, 2.7, 2.7, 2.7, 2.7, 2.7]}, "next_atom_beyond_those_A": 3.78, "Voronoi_volume_A3": 13.5}, "nearest_atom_to_that_site_now_A": 2.59, "Mg_to_that_A": 2.59, "over_the_lowest_form_eV": {"r²SCAN": 0.07}}, {"form": "C", "Mg": {"neighbours_A": {"Ru": [2.69, 2.69, 2.69, 2.69, 2.69, 2.69, 2.73, 2.74, 2.74, 2.74, 2.74, 2.75]}, "next_atom_beyond_those_A": 3.76, "Voronoi_volume_A3": 14.1, "from_the_nearest_Ru_site_A": 0.0, "Bader_charge_e": 1.6}, "emptiest_Ru_site_before_it_was_emptied": {"neighbours_A": {"Ru": [2.64, 2.64, 2.64, 2.64, 2.64, 2.64, 2.7, 2.7, 2.7, 2.7, 2.7, 2.7]}, "next_atom_beyond_those_A": 3.78, "Voronoi_volume_A3": 13.5}, "nearest_atom_to_that_site_now_A": 2.61, "Mg_to_that_A": 4.68, "over_the_lowest_form_eV": {"r²SCAN": 0.22}}], "lowest_form_over_the_lowest_state_of_Mg_here_eV": {"r²SCAN": 2.55, "PBEsol": 2.73, "RPBE": 2.38}, "main_hops": [{"hop": 1, "between_forms": ["B", "B"], "atoms_that_move_A": [["Mg", 2.47]], "Mg_at_the_top": {"neighbours_A": {"Ru": [2.43, 2.48, 2.49, 2.56, 2.89, 2.89, 2.89, 2.89]}, "next_atom_beyond_those_A": 3.48, "Voronoi_volume_A3": 17.4, "Bader_charge_e": 1.58}, "top_over_its_two_ends_eV": {"r²SCAN": [0.76, 0.76]}, "top_over_the_lowest_form_eV": {"r²SCAN": 0.83}}, {"hop": 2, "between_forms": ["B", "B"], "atoms_that_move_A": [["Ru", 2.77]], "Ru_at_the_top": {"neighbours_A": {"Ru": [2.37, 2.45, 2.45, 2.82, 2.82, 2.82, 2.82], "Mg": [2.58]}, "next_atom_beyond_those_A": 3.48, "Voronoi_volume_A3": 16.9, "Bader_charge_e": -0.11}, "top_over_its_two_ends_eV": {"r²SCAN": [2.22, 2.22]}, "top_over_the_lowest_form_eV": {"r²SCAN": 2.3}}, {"hop": 3, "between_forms": ["B", "C"], "atoms_that_move_A": [["Ru", 2.62]], "Ru_at_the_top": {"neighbours_A": {"Ru": [2.4, 2.44, 2.44, 2.53, 2.81, 2.81, 2.83, 2.83]}, "next_atom_beyond_those_A": 3.47, "Voronoi_volume_A3": 16.8, "Bader_charge_e": 0.06}, "top_over_its_two_ends_eV": {"r²SCAN": [2.27, 2.12]}, "top_over_the_lowest_form_eV": {"r²SCAN": 2.34}}], "lowest_route_in_any_direction": {"hops_in_a_repeat": 5, "repeat_A": 2.7, "highest_hop": 3, "migration_barrier_eV": {"r²SCAN": 2.34, "PBEsol": 2.43, "RPBE": 2.16}}}, {"defect": "Mg as an interstitial, or on a site beside an interstitial Ru atom", "not_calculated": "The learned potential put this defect's forms, and any routes that it found, over 1 eV above another's."}], "at_the_interface": [{"defect": "Mg on a site", "searched": {"PET-MAD": {"starts": 28, "forms": 12}, "r²SCAN": {"forms": 6}}, "forms": [{"form": "A", "Mg": {"height_A": -3.19, "neighbours_A": {"Ru": [2.68, 2.68, 2.7, 2.71, 2.72, 2.72, 2.73, 2.73, 2.74, 2.74, 2.74, 2.78]}, "next_atom_beyond_those_A": 3.61, "Voronoi_volume_A3": 14.3, "from_the_nearest_Ru_site_A": 0.06, "Bader_charge_e": 1.6}, "over_the_lowest_form_eV": {"r²SCAN": 0.0}}, {"form": "B", "Mg": {"height_A": -3.29, "neighbours_A": {"Ru": [2.57, 2.65, 2.65, 2.69, 2.69, 2.72, 2.72, 2.73, 2.74, 2.76, 2.76, 2.76]}, "next_atom_beyond_those_A": 3.69, "Voronoi_volume_A3": 13.9, "from_the_nearest_Ru_site_A": 0.05, "Bader_charge_e": 1.6}, "over_the_lowest_form_eV": {"r²SCAN": 0.11}}], "lowest_form_over_the_lowest_state_of_Mg_here_eV": {"r²SCAN": 0.0, "PBEsol": 0.0, "RPBE": 0.0}}, {"defect": "Mg in place of Ru, with one Ru vacancy", "searched": {"PET-MAD": {"starts": 292, "forms": 268, "paths": 565}, "r²SCAN": {"forms": 25, "paths": 12, "further_tops_looked_at": 3}}, "forms": [{"form": "A", "Mg": {"height_A": -3.23, "neighbours_A": {"Ru": [2.55, 2.65, 2.66, 2.67, 2.68, 2.69, 2.73, 2.73, 2.74, 2.75, 2.81]}, "next_atom_beyond_those_A": 3.64, "Voronoi_volume_A3": 14.9, "from_the_nearest_Ru_site_A": 0.09, "Bader_charge_e": 1.59}, "emptiest_Ru_site_before_it_was_emptied": {"height_A": -1.21, "neighbours_A": {"Ti": [2.41], "Ru": [2.59, 2.59, 2.63, 2.67, 2.67, 2.68, 2.68, 2.69, 2.75]}, "next_atom_beyond_those_A": 3.48, "Voronoi_volume_A3": 14.1}, "nearest_atom_to_that_site_now_A": 2.18, "Mg_to_that_A": 2.56, "over_the_lowest_form_eV": {"r²SCAN": 0.0}}, {"form": "B", "Mg": {"height_A": -3.18, "neighbours_A": {"Ru": [2.69, 2.69, 2.72, 2.73, 2.73, 2.73, 2.74, 2.74, 2.74, 2.75, 2.75, 2.78]}, "next_atom_beyond_those_A": 3.55, "Voronoi_volume_A3": 14.4, "from_the_nearest_Ru_site_A": 0.08, "Bader_charge_e": 1.6}, "emptiest_Ru_site_before_it_was_emptied": {"height_A": -1.21, "neighbours_A": {"Ti": [2.41], "Ru": [2.59, 2.59, 2.63, 2.67, 2.67, 2.68, 2.68, 2.69, 2.75]}, "next_atom_beyond_those_A": 3.48, "Voronoi_volume_A3": 14.1}, "nearest_atom_to_that_site_now_A": 2.17, "Mg_to_that_A": 4.64, "over_the_lowest_form_eV": {"r²SCAN": 0.02}}, {"form": "C", "Mg": {"height_A": -3.03, "neighbours_A": {"Ru": [2.64, 2.67, 2.67, 2.69, 2.72, 2.73, 2.78, 2.8, 2.83, 2.85, 2.86]}, "next_atom_beyond_those_A": 3.55, "Voronoi_volume_A3": 16.0, "from_the_nearest_Ru_site_A": 0.31, "Bader_charge_e": 1.59}, "emptiest_Ru_site_before_it_was_emptied": {"height_A": -1.21, "neighbours_A": {"Ti": [2.41], "Ru": [2.59, 2.59, 2.63, 2.67, 2.67, 2.68, 2.68, 2.69, 2.75]}, "next_atom_beyond_those_A": 3.48, "Voronoi_volume_A3": 14.1}, "nearest_atom_to_that_site_now_A": 2.18, "Mg_to_that_A": 2.28, "over_the_lowest_form_eV": {"r²SCAN": 0.04}}, {"form": "D", "Mg": {"height_A": -1.16, "neighbours_A": {"Ru": [2.63, 2.64, 2.66, 2.72, 2.74, 2.77, 2.85, 2.88], "Ti": [2.72, 2.92, 3.15]}, "next_atom_beyond_those_A": 3.47, "Voronoi_volume_A3": 16.4, "from_the_nearest_Ru_site_A": 0.15, "Bader_charge_e": 1.54}, "emptiest_Ru_site_before_it_was_emptied": {"height_A": -1.11, "neighbours_A": {"Ti": [2.54, 2.89], "Ru": [2.63, 2.64, 2.64, 2.64, 2.66, 2.69, 2.73, 2.75, 2.8]}, "next_atom_beyond_those_A": 3.24, "Voronoi_volume_A3": 14.2}, "nearest_atom_to_that_site_now_A": 2.47, "Mg_to_that_A": 2.62, "over_the_lowest_form_eV": {"r²SCAN": 0.81}}, {"form": "E", "Mg": {"height_A": -1.15, "neighbours_A": {"Ru": [2.65, 2.65, 2.66, 2.67, 2.67, 2.74, 2.81, 2.86], "Ti": [2.86, 2.88, 2.9]}, "next_atom_beyond_those_A": 3.41, "Voronoi_volume_A3": 15.8, "from_the_nearest_Ru_site_A": 0.06, "Bader_charge_e": 1.53}, "emptiest_Ru_site_before_it_was_emptied": {"height_A": -1.1, "neighbours_A": {"Ti": [2.55, 2.86], "Ru": [2.64, 2.65, 2.65, 2.66, 2.67, 2.68, 2.73, 2.73, 2.79]}, "next_atom_beyond_those_A": 3.27, "Voronoi_volume_A3": 14.3}, "nearest_atom_to_that_site_now_A": 2.45, "Mg_to_that_A": 2.73, "over_the_lowest_form_eV": {"r²SCAN": 0.9}}, {"form": "F", "Mg": {"height_A": -1.17, "neighbours_A": {"Ru": [2.63, 2.64, 2.67, 2.69, 2.72, 2.72, 2.74, 2.92], "Ti": [2.69, 2.96, 3.21]}, "next_atom_beyond_those_A": 3.5, "Voronoi_volume_A3": 15.9, "from_the_nearest_Ru_site_A": 0.14, "Bader_charge_e": 1.53}, "emptiest_Ru_site_before_it_was_emptied": {"height_A": -1.12, "neighbours_A": {"Ru": [2.64, 2.64, 2.64, 2.64, 2.64, 2.64, 2.73, 2.73, 2.73], "Ti": [2.83, 2.83, 2.83]}, "next_atom_beyond_those_A": 3.45, "Voronoi_volume_A3": 14.0}, "nearest_atom_to_that_site_now_A": 2.53, "Mg_to_that_A": 2.73, "over_the_lowest_form_eV": {"r²SCAN": 0.98}}], "lowest_form_over_the_lowest_state_of_Mg_here_eV": {"r²SCAN": 1.57, "PBEsol": 1.67, "RPBE": 1.46}, "main_hops": [{"hop": 1, "between_forms": ["E", "F"], "atoms_that_move_A": [["Mg", 2.72]], "Mg_at_the_top": {"height_A": -1.18, "neighbours_A": {"Ru": [2.42, 2.48, 2.49], "Ti": [2.59]}, "next_atom_beyond_those_A": 2.89, "Voronoi_volume_A3": 18.4, "Bader_charge_e": 1.51}, "top_over_its_two_ends_eV": {"r²SCAN": [1.15, 1.07]}, "top_over_the_lowest_form_eV": {"r²SCAN": 2.05}}, {"hop": 2, "between_forms": ["one that isn't listed", "one that isn't listed"], "atoms_that_move_A": [["Ru", 2.42]], "Ru_at_the_top": {"height_A": -0.9, "neighbours_A": {"Ti": [2.43, 2.77, 2.78], "Ru": [2.5, 2.55, 2.57, 3.05]}, "next_atom_beyond_those_A": 3.14, "Voronoi_volume_A3": 17.5, "Bader_charge_e": -0.73}, "top_over_the_lowest_form_eV": {"r²SCAN": 2.29}}, {"hop": 3, "between_forms": ["D", "F"], "atoms_that_move_A": [["Ru", 2.64]], "Ru_at_the_top": {"height_A": -0.9, "neighbours_A": {"Ti": [2.43, 2.79, 2.82], "Ru": [2.53, 2.56, 3.07, 3.09], "Mg": [2.57]}, "next_atom_beyond_those_A": 3.38, "Voronoi_volume_A3": 17.7, "Bader_charge_e": -1.03}, "top_over_its_two_ends_eV": {"r²SCAN": [1.51, 1.34]}, "top_over_the_lowest_form_eV": {"r²SCAN": 2.32}}], "lowest_route_along_[2-1-10]": {"hops_in_a_repeat": 22, "repeat_A": {"[2-1-10]": 5.41, "[01-10]": 9.37}, "highest_hop": 3, "migration_barrier_eV": {"r²SCAN": 2.32, "PBEsol": 2.4, "RPBE": 2.19}}, "lowest_route_along_[01-10]": {"hops_in_a_repeat": 22, "repeat_A": {"[2-1-10]": 5.41, "[01-10]": 9.37}, "highest_hop": 3, "migration_barrier_eV": {"r²SCAN": 2.32, "PBEsol": 2.4, "RPBE": 2.19}}}, {"defect": "Mg as an interstitial, or on a site beside an interstitial Ru atom", "not_calculated": "The learned potential put this defect's forms, and any routes that it found, over 1 eV above another's."}], "result": {"in the perfect crystal": {"carried_in_r²SCAN_by": "Mg in place of Ru, with one Ru vacancy", "activation_energy_eV": {"r²SCAN": 4.9, "PBEsol": 5.16, "RPBE": 4.54}}, "along [2-1-10]": {"carried_in_r²SCAN_by": "Mg in place of Ru, with one Ru vacancy", "activation_energy_eV": {"r²SCAN": 3.89, "PBEsol": 4.06, "RPBE": 3.66}}, "along [01-10]": {"carried_in_r²SCAN_by": "Mg in place of Ru, with one Ru vacancy", "activation_energy_eV": {"r²SCAN": 3.89, "PBEsol": 4.06, "RPBE": 3.66}}, "easiest_top_over_the_lowest_state_in_the_perfect_crystal_eV": {"r²SCAN": 3.54, "PBEsol": 3.75, "RPBE": 3.36}, "easiest_direction_less_the_perfect_crystal_eV": {"r²SCAN": -1.01, "PBEsol": -1.1, "RPBE": -0.88}, "with_the_segregation_energy_counted": {"about": "That difference plus the segregation energy is the change in the activation energy of the flux of Mg, while it's dilute and in equilibrium with the perfect crystal. A strongly bound one soon fills its sites, and then gains less.", "easiest_direction_less_the_perfect_crystal_eV": {"r²SCAN": -1.36, "PBEsol": -1.41, "RPBE": -1.18}, "agreement": "The methods agree on the sign. In r²SCAN, PBEsol and RPBE that flux has a lower activation energy along the interface. They span 0.23 eV, or 16% of the largest."}, "log10_rates": {"about": "The common logarithm of (kT/h) exp(−E/kT), per second, with that activation energy as E. The prefactor is assumed, and entropies and correlation are left out, so it may be off by a few powers of ten.", "at_100_C": {"easiest direction": {"r²SCAN": -39.6, "PBEsol": -41.9, "RPBE": -36.5, "spread": 5.4}, "perfect crystal": {"r²SCAN": -53.3, "PBEsol": -56.8, "RPBE": -48.4, "spread": 8.4}}, "at_400_C": {"easiest direction": {"r²SCAN": -16.0, "PBEsol": -17.2, "RPBE": -14.3, "spread": 2.9}, "perfect crystal": {"r²SCAN": -23.5, "PBEsol": -25.5, "RPBE": -20.8, "spread": 4.7}}}}, "structures": {"of": "Mg in place of Ru, with one Ru vacancy, at the interface, relaxed in r²SCAN", "cell_A": [[10.8172, 0.0, 0.0], [-5.4086, 9.368, 0.0], [5.4086, -3.1227, 22.3658]], "interface_at_z_A": 11.18, "symbols": "N N N N N N N N N N N N N Ti Ti Ti Ti Ti Ti Ti Ti Ti Ti Ti Ti Ti Ru Ru Ru Ru Ru Ru Ru Ru Ru Ru Ru Ru Ru Ru Ru Ru Ti Ti Ti Ti Ti Ti Ti Ti Ti Ti Ti Ti Ti N N N N N N N N N N N N N Ti Ti Ti Ti Ti Ti Ti Ti Ti Ti Ti Ti Ti N N N N N N N N N N N N N Ti Ti Ti Ti Ti Ti Ti Ti Ti Ti Ti Ti Ti Ru Ru Ru Ru Ru Ru Ru Ru Ru Ru Ru Ru Ru Ru Ru Ru Ru Ru Ru Ru Ru Ru Ru Ru Ru Ru Ru Ru Ru Ru Ru Ru Ru Ru Ru Ru Ru Ru Ru Ru Ru Ru Ru Ru Ru Ru Ru Ru Ru Ru Ru Ru Ru Ru Ru Ru Ru Ru Ru Ru Ru Ru Ru Ru Ru Ru Ru Ru Ru Ru Ru Ru Ru Ru Ru Ru Ru Ru Mg", "lowest_form_A": [[9.99, 3.34, 18.35], [12.06, 1.21, 18.32], [2.09, 4.08, 18.36], [14.12, -0.96, 18.36], [4.12, 1.94, 18.35], [5.0, 4.84, 18.37], [0.02, 6.22, 18.4], [6.19, -0.24, 18.4], [7.04, 2.65, 18.37], [7.91, 5.51, 18.37], [8.33, -2.35, 18.4], [9.15, 0.51, 18.36], [11.24, -1.65, 18.35], [8.7, 2.21, 19.55], [10.82, 0.04, 19.5], [11.66, 2.86, 19.5], [12.87, -2.19, 19.55], [2.87, 0.72, 19.5], [3.78, 3.61, 19.55], [9.57, 5.0, 19.54], [4.91, -1.5, 19.53], [5.77, 1.47, 19.54], [6.65, 4.33, 19.54], [1.76, 5.74, 19.53], [7.88, -0.61, 19.53], [4.61, 6.52, 19.54], [1.18, 5.91, 21.86], [5.34, -1.08, 21.86], [3.97, 1.2, 21.75], [2.53, 3.52, 21.76], [3.86, 5.81, 21.76], [8.02, -1.2, 21.86], [6.76, 1.18, 21.76], [5.32, 3.51, 21.74], [6.6, 5.89, 21.74], [10.68, -1.15, 21.75], [9.41, 1.17, 21.76], [8.02, 3.59, 21.74], [9.32, 6.0, 21.76], [13.42, -1.06, 21.76], [12.06, 1.21, 21.77], [10.7, 3.58, 21.75], [7.52, 7.24, 12.28], [9.52, 5.09, 12.29], [5.01, -1.4, 12.34], [0.75, 2.98, 12.31], [1.65, 5.82, 12.33], [7.9, -0.72, 12.32], [2.97, 0.84, 12.27], [3.74, 3.68, 12.3], [4.6, 6.49, 12.27], [10.83, -0.01, 12.08], [5.83, 1.51, 12.29], [6.65, 4.36, 12.31], [8.67, 2.17, 12.3], [-1.65, 6.76, 13.49], [0.39, 4.62, 13.49], [1.24, 7.48, 13.51], [2.46, 2.48, 13.44], [3.32, 5.35, 13.48], [9.6, -1.16, 13.42], [4.58, 0.28, 13.48], [5.39, 3.17, 13.47], [6.26, 6.04, 13.45], [12.48, -0.42, 13.4], [7.46, 0.96, 13.49], [8.3, 3.86, 13.47], [10.38, 1.69, 13.39], [7.91, 5.55, 14.68], [9.97, 3.39, 14.67], [0.0, 6.27, 14.68], [12.04, 1.23, 14.6], [2.07, 4.13, 14.67], [2.91, 7.01, 14.68], [3.32, -0.93, 14.66], [4.15, 1.96, 14.67], [4.99, 4.85, 14.68], [11.23, -1.63, 14.63], [6.23, -0.22, 14.69], [7.05, 2.66, 14.68], [9.16, 0.51, 14.63], [9.56, 5.06, 15.92], [11.64, 2.9, 15.89], [1.66, 5.8, 15.93], [2.9, 0.75, 15.89], [3.74, 3.64, 15.91], [4.58, 6.52, 15.91], [4.98, -1.42, 15.93], [5.81, 1.46, 15.92], [6.65, 4.35, 15.92], [12.89, -2.14, 15.9], [7.9, -0.7, 15.92], [8.73, 2.17, 15.9], [10.81, 0.02, 15.88], [8.31, 3.84, 17.16], [10.39, 1.68, 17.14], [0.41, 4.57, 17.17], [12.48, -0.46, 17.14], [2.48, 2.42, 17.15], [3.33, 5.31, 17.16], [9.15, 6.73, 17.16], [4.56, 0.25, 17.17], [5.38, 3.14, 17.16], [6.25, 6.03, 17.15], [6.65, -1.91, 17.2], [7.48, 0.98, 17.16], [9.56, -1.18, 17.16], [10.68, 0.43, 1.6], [9.36, 2.76, 1.55], [8.01, 5.09, 1.52], [6.63, 7.44, 1.56], [2.59, 0.38, 1.59], [1.26, 2.76, 1.6], [-0.08, 5.09, 1.54], [-1.46, 7.41, 1.54], [5.28, 0.39, 1.54], [3.95, 2.75, 1.55], [2.61, 5.12, 1.54], [1.24, 7.44, 1.51], [7.97, 0.42, 1.53], [6.64, 2.75, 1.53], [5.3, 5.11, 1.52], [3.94, 7.46, 1.54], [9.32, -0.38, 3.65], [7.99, 1.96, 3.67], [6.65, 4.3, 3.65], [5.28, 6.64, 3.65], [1.23, -0.39, 3.69], [-0.12, 1.98, 3.67], [-1.46, 4.31, 3.65], [-2.81, 6.63, 3.65], [3.96, -0.41, 3.65], [2.6, 1.96, 3.67], [1.25, 4.31, 3.67], [-0.11, 6.64, 3.66], [6.64, -0.39, 3.65], [5.3, 1.95, 3.66], [3.95, 4.3, 3.65], [2.59, 6.65, 3.66], [8.0, 0.39, 5.83], [6.65, 2.73, 5.83], [5.29, 5.06, 5.82], [3.94, 7.41, 5.84], [10.68, 0.39, 5.76], [9.35, 2.74, 5.82], [7.99, 5.07, 5.83], [6.64, 7.39, 5.77], [2.61, 0.38, 5.76], [1.24, 2.71, 5.83], [-0.12, 5.07, 5.83], [-1.48, 7.41, 5.84], [5.3, 0.38, 5.83], [3.96, 2.72, 5.82], [2.6, 5.06, 5.83], [1.24, 7.41, 5.83], [9.33, -0.38, 7.94], [8.02, 1.95, 7.96], [6.64, 4.28, 7.97], [5.26, 6.57, 7.98], [10.67, 1.94, 7.92], [9.34, 4.29, 7.94], [7.99, 6.61, 7.95], [3.98, -0.42, 7.95], [2.62, 1.92, 7.92], [1.24, 4.26, 7.92], [-0.12, 6.61, 7.94], [6.66, -0.41, 7.95], [5.32, 1.92, 7.94], [3.95, 4.24, 7.94], [2.58, 6.59, 7.95], [8.04, 0.38, 10.09], [6.69, 2.72, 10.12], [5.25, 4.98, 10.11], [3.87, 7.42, 10.05], [9.43, 2.77, 10.09], [7.97, 5.09, 10.1], [6.5, 7.45, 10.13], [2.49, 0.24, 10.04], [1.25, 2.62, 9.99], [-0.05, 5.07, 10.07], [-1.45, 7.36, 10.07], [5.32, 0.29, 10.09], [3.98, 2.61, 10.09], [2.57, 4.97, 10.09], [1.22, 7.37, 10.07], [11.99, -0.4, 7.95]], "top_of_the_easiest_route_A": [[9.99, 3.34, 18.35], [12.06, 1.21, 18.32], [2.09, 4.08, 18.36], [14.12, -0.96, 18.36], [4.12, 1.94, 18.35], [5.0, 4.84, 18.37], [0.02, 6.22, 18.4], [6.19, -0.24, 18.4], [7.04, 2.65, 18.37], [7.91, 5.51, 18.37], [8.33, -2.35, 18.4], [9.15, 0.51, 18.36], [11.24, -1.65, 18.35], [8.7, 2.21, 19.55], [10.82, 0.04, 19.5], [11.66, 2.86, 19.5], [12.87, -2.19, 19.55], [2.87, 0.72, 19.5], [3.78, 3.61, 19.55], [9.57, 5.0, 19.54], [4.91, -1.5, 19.53], [5.77, 1.47, 19.54], [6.65, 4.33, 19.54], [1.76, 5.74, 19.53], [7.88, -0.61, 19.53], [4.61, 6.52, 19.54], [1.18, 5.91, 21.86], [5.34, -1.08, 21.86], [3.97, 1.2, 21.75], [2.53, 3.52, 21.76], [3.86, 5.81, 21.76], [8.02, -1.2, 21.86], [6.76, 1.18, 21.76], [5.32, 3.51, 21.74], [6.6, 5.89, 21.74], [10.68, -1.15, 21.75], [9.41, 1.17, 21.76], [8.02, 3.59, 21.74], [9.32, 6.0, 21.76], [13.42, -1.06, 21.76], [12.06, 1.21, 21.77], [10.7, 3.58, 21.75], [7.5, 7.19, 12.3], [9.53, 5.08, 12.28], [4.99, -1.44, 12.36], [0.72, 2.92, 12.32], [1.64, 5.79, 12.28], [7.86, -0.79, 12.34], [2.92, 0.78, 12.32], [3.74, 3.63, 12.29], [4.57, 6.44, 12.28], [10.8, -0.1, 12.34], [5.84, 1.42, 12.15], [6.64, 4.32, 12.31], [8.71, 2.2, 12.33], [-1.67, 6.72, 13.51], [0.4, 4.58, 13.48], [1.24, 7.44, 13.5], [2.46, 2.44, 13.44], [3.3, 5.3, 13.48], [9.55, -1.23, 13.5], [4.56, 0.25, 13.44], [5.39, 3.12, 13.44], [6.25, 6.0, 13.47], [12.49, -0.48, 13.45], [7.45, 0.94, 13.45], [8.3, 3.84, 13.47], [10.37, 1.65, 13.46], [7.91, 5.51, 14.68], [9.97, 3.36, 14.69], [0.0, 6.24, 14.69], [12.05, 1.21, 14.65], [2.07, 4.09, 14.66], [2.9, 6.97, 14.69], [3.31, -0.96, 14.68], [4.15, 1.93, 14.66], [4.98, 4.82, 14.68], [11.23, -1.69, 14.68], [6.22, -0.23, 14.67], [7.03, 2.62, 14.65], [9.13, 0.48, 14.68], [9.56, 5.04, 15.93], [11.64, 2.89, 15.9], [1.66, 5.77, 15.94], [2.9, 0.73, 15.9], [3.73, 3.61, 15.91], [4.57, 6.49, 15.92], [4.98, -1.44, 15.93], [5.8, 1.45, 15.91], [6.64, 4.32, 15.91], [12.9, -2.16, 15.92], [7.88, -0.72, 15.93], [8.71, 2.16, 15.91], [10.8, 0.0, 15.9], [8.31, 3.83, 17.15], [10.39, 1.68, 17.16], [0.41, 4.57, 17.17], [12.48, -0.47, 17.15], [2.48, 2.42, 17.15], [3.33, 5.3, 17.16], [9.15, 6.72, 17.16], [4.56, 0.24, 17.16], [5.38, 3.14, 17.15], [6.24, 6.02, 17.16], [6.64, -1.91, 17.2], [7.47, 0.97, 17.16], [9.56, -1.19, 17.17], [10.69, 0.45, 1.59], [9.36, 2.79, 1.55], [8.02, 5.11, 1.52], [6.64, 7.46, 1.55], [2.6, 0.4, 1.59], [1.27, 2.79, 1.59], [-0.08, 5.11, 1.54], [-1.45, 7.43, 1.53], [5.28, 0.41, 1.54], [3.96, 2.77, 1.55], [2.62, 5.14, 1.53], [1.24, 7.46, 1.51], [7.98, 0.44, 1.54], [6.64, 2.77, 1.52], [5.3, 5.13, 1.52], [3.94, 7.49, 1.53], [9.35, -0.34, 3.66], [8.0, 2.01, 3.65], [6.66, 4.34, 3.64], [5.3, 6.68, 3.64], [1.24, -0.35, 3.67], [-0.1, 2.01, 3.68], [-1.45, 4.35, 3.64], [-2.81, 6.68, 3.64], [3.96, -0.37, 3.66], [2.61, 1.99, 3.68], [1.26, 4.35, 3.67], [-0.1, 6.68, 3.66], [6.66, -0.35, 3.64], [5.31, 1.99, 3.64], [3.96, 4.34, 3.65], [2.6, 6.68, 3.65], [8.02, 0.46, 5.79], [6.66, 2.79, 5.8], [5.31, 5.12, 5.82], [3.95, 7.45, 5.82], [10.72, 0.45, 5.79], [9.37, 2.82, 5.79], [8.01, 5.13, 5.82], [6.64, 7.45, 5.81], [2.62, 0.42, 5.81], [1.26, 2.79, 5.81], [-0.1, 5.15, 5.83], [-1.46, 7.46, 5.83], [5.32, 0.44, 5.8], [3.98, 2.77, 5.82], [2.62, 5.12, 5.82], [1.25, 7.46, 5.8], [9.37, -0.35, 7.87], [8.04, 2.06, 7.87], [6.67, 4.34, 7.94], [5.28, 6.67, 7.92], [12.04, -0.36, 7.88], [10.7, 2.03, 7.91], [9.37, 4.39, 7.92], [7.96, 6.69, 7.94], [4.01, -0.35, 7.96], [2.64, 1.97, 7.89], [1.28, 4.34, 7.92], [-0.08, 6.74, 7.97], [6.69, -0.34, 7.84], [5.36, 1.96, 7.92], [3.98, 4.31, 7.91], [2.56, 6.68, 7.95], [6.68, 2.78, 10.12], [5.3, 5.07, 10.09], [3.73, 7.46, 10.13], [10.8, 0.53, 10.03], [9.54, 3.0, 10.12], [7.98, 5.15, 10.09], [6.43, 7.51, 10.1], [2.55, 0.36, 9.98], [1.32, 2.76, 9.98], [0.04, 5.24, 10.09], [-1.6, 7.43, 10.1], [3.99, 2.64, 10.06], [2.68, 4.98, 10.07], [0.58, 8.68, 10.28], [8.19, 0.63, 10.02]]}, "run_times": ["search for forms and paths on the learned potential PET-MAD, 15 runs (95 to 187 atoms): 2 to 3,198 s each on 8 vCPUs (AMD EPYC, Intel Xeon).", "search for forms and paths on the learned potential PET-MAD, 2 runs (186 to 188 atoms): 3,637 to 10,702 s each on 16 vCPUs (AMD EPYC, Intel Xeon).", "force constants on the learned potential PET-MAD, from which DFT's optimiser starts, 14 runs (186 to 187 atoms): 55 to 423 s each on 8 vCPUs (AMD EPYC, Intel Xeon).", "r²SCAN relaxations of forms, paths and saddles in the DFT code, 15 runs (186 to 187 atoms): 18 to 131 s each on one H100.", "r²SCAN single point, with a search for lower electronic states, in the DFT code, 11 runs (186 to 187 atoms): 77 to 103 s each on one H100.", "PBEsol stresses of the perfect crystal, for its lattice, in the DFT code (2 atoms): 13 s on 16 vCPUs (AMD EPYC).", "PBEsol single point, with a search for lower electronic states, in the DFT code, 5 runs (186 to 187 atoms): 41 to 47 s each on one H100.", "RPBE stresses of the perfect crystal, for its lattice, in the DFT code (2 atoms): 13 s on 16 vCPUs (AMD EPYC).", "RPBE single point, with a search for lower electronic states, in the DFT code, 5 runs (186 to 187 atoms): 42 to 52 s each on one H100.", "r²SCAN single point, with a search for lower electronic states, in the DFT code (187 atoms): 119 s on one H200.", "PBEsol single point, with a search for lower electronic states, in the DFT code (187 atoms): 71 s on one H200.", "RPBE single point, with a search for lower electronic states, in the DFT code (187 atoms): 74 s on one H200.", "r²SCAN relaxations of forms, paths and saddles in the DFT code, 8 runs (95 to 96 atoms): 231 to 819 s each on 8 vCPUs (AMD EPYC, AMD EPYC 9755, Intel Xeon, Intel Xeon 6975P-C).", "r²SCAN single point, with a search for lower electronic states, in the DFT code, 8 runs (95 to 96 atoms): 584 to 1,792 s each on 8 vCPUs (AMD EPYC, AMD EPYC 9755).", "PBEsol single point, with a search for lower electronic states, in the DFT code, 5 runs (95 to 96 atoms): 355 to 722 s each on 8 vCPUs (AMD EPYC, AMD EPYC 9755).", "RPBE single point, with a search for lower electronic states, in the DFT code, 5 runs (95 to 96 atoms): 338 to 680 s each on 8 vCPUs (AMD EPYC, AMD EPYC 9755, Intel Xeon)."]}